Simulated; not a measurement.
{"material": "Pnma Ca₂Si(001) on R-3c ScBO₃(10-14)", "family": "junctions of semiconductors and insulators", "design": {"substrate": "ScBO3", "film": "Ca2Si", "fit": 1}, "method": "One abrupt interface between two stoichiometric slabs in vacuum, at 0 K, with the film strained to the substrate. Indices are on the axes of each space group's standard setting. Each crystal was relaxed beforehand in r²SCAN+rVV10 in VASP. The learned potential PET-MAD ranked its faces and endings, and with D3 chose the arrangement, and but for magnetic metals and some other magnets set the film's thinning and inner displacements and each slab's far face, which DFT holds as they are. r²SCAN+rVV10 in our DFT code (PAW, 480 eV, dipole correction) relaxed up to 6 Å on each side of the interface, and the same atoms of each slab alone, for up to three pairs of endings. The values are those of the pair with the highest work of separation less the cost of its two cuts, which is the potential's less what the bare slabs gain in DFT. Band edges are those of the unstrained bulk crystals in HSE06, plus any spin–orbit shift from r²SCAN in VASP, lined up by the atoms' potentials in each slab's middle, and followed to the interface along any field there.", "check_against_measurements": {"summary": "The valence offsets were compared with published measurements on 103 pairs, whatever face was measured, and the conduction offsets on 40, many of them derived from measured gaps. They were 0.91 and 0.93 eV off (root mean square). Half of the valence offsets were within 0.38 eV, but 19 missed by over 1 eV, and the worst by 3.9 eV. Sorted afterwards, those with a face that is said to be made neutral by a partly filled plane, or with a warning of a field, did no better than predicting no change, and those with a gap of over 6 eV were about 1.2 eV off. The work and the dipole are unchecked. About a fifth of the library was added after this comparison: most of its magnets, ordered alloys and semimetals, every crystal of over 24 atoms, and those with Pr, Nd or a noble gas.", "properties": {"valence offset": {"bar": "missed, with a mean error in a change of 0.92 eV, against a bar of 0.35 and 1.76 for predicting no change", "least_change_taken_as_resolved": "0.95 eV"}, "conduction offset": {"bar": "missed, with a mean error in a change of 0.70 eV, against a bar of 0.35 and 1.42 for predicting no change", "least_change_taken_as_resolved": "0.95 eV"}}}, "known_limit": "Our DFT code often warns that a k-mesh, which is shifted off Γ, lacks the crystal's symmetry. For 107 bulk crystals with that warning, the HSE06 gaps were within 0.1 eV of VASP's. Its effect on the slabs is untested.", "warnings": ["Nothing tests how far the two crystals would react in time, or whether this interface could be grown. Other faces, endings or oxygen contents can give very different values."], "substrate": {"formula": "ScBO3", "space_group": "R-3c", "lattice_lengths_A": [4.764, 4.764, 15.254], "face": "(10-14)", "cells_in_the_ending": 1, "outer_planes_before_relaxing": "O₂, Sc₂B₂O₂ at 0.8 Å, O₂ at 1.6 Å, O₂ at 2.8 Å", "on_the_relaxed_bare_face": "each element's outermost atom lies at a depth of 0.0 Å for O, 0.7 Å for B and 0.8 Å for Sc", "hse06_gap_eV": 6.32, "r2scan_rvv10_gap_without_spin_orbit_coupling_eV": 4.82, "spin_orbit_coupling_included": false, "bare_ionisation_energy_eV": 8.41, "bare_electron_affinity_eV": 2.09}, "film": {"formula": "Ca2Si", "space_group": "Pnma", "lattice_lengths_A": [7.59, 4.809, 8.998], "face": "(001)", "cells_in_the_ending": 1, "outer_planes_before_relaxing": "Ca, CaSi at 0.8 Å, CaSi at 2.4 Å", "on_the_relaxed_bare_face": "each element's outermost atom lies at a depth of 0.0 Å for Ca and 0.7 Å for Si", "note": "The lattice lengths are the unstrained crystal's, and the bare levels the strained film's.", "hse06_gap_eV": 0.68, "r2scan_rvv10_gap_without_spin_orbit_coupling_eV": 0.5, "spin_orbit_coupling_included": false, "bare_ionisation_energy_eV": 2.75, "bare_electron_affinity_eV": 2.07}, "fit": "1 cell of Ca₂Si(001) on 1 of ScBO₃(10-14), with [010] along [1-210], in 35.7 Å² and 100 atoms; the film is strained by −0.9% and −1.3% in the plane and +0.9% along its normal", "values": {"valence_offset_eV": 5.1, "conduction_offset_eV": -0.54, "work_of_separation_J_per_m2": 1.13, "shortest_distance_across_A": 2.28, "interface_dipole_eV": -0.56, "alignment": "straddling (type I), with the lower conduction edge in Ca₂Si and the higher valence edge in Ca₂Si"}, "standard_errors": {}, "definitions": {"valence_offset_eV": "The film's valence edge less the substrate's.", "conduction_offset_eV": "The film's conduction edge less the substrate's.", "work_of_separation_J_per_m2": "The energy to part the interface into two relaxed slabs, with the film still strained.", "shortest_distance_across_A": "The shortest distance between an atom of the substrate and one of the film.", "interface_dipole_eV": "How far joining raises the film's levels against the substrate's, from where a common vacuum level puts them."}, "search": ["the learned potential PET-MAD, with D3's dispersion, relaxed 32 placings, and has a work of separation of 1.39 J/m² for this one", "ScBO₃ ends, before relaxing and in one cell of its face, in O₂, Sc₂B₂O₂ at 0.8 Å, O₂ at 1.6 Å, O₂ at 2.8 Å", "Ca₂Si ends, before relaxing and in one cell of its face, in Ca, CaSi at 0.8 Å, CaSi at 2.4 Å"], "other_endings": [], "bonding": "shortest distance across 2.28 Å (Ca–O, the film's atom first); contacts within 1.17 times their covalent radii and 0.7 Å of both atoms' shortest: Ca–O 5.6 per nm² at 2.28–2.38 Å, Ca–B 2.8 per nm² at 2.78 Å, Si–Sc 2.8 per nm² at 2.83 Å", "structure": {"cell_A": [[4.764, 0.0, 0.0], [0.0, 7.491, 0.0], [0.0, 0.0, 56.0]], "symbols": "O O Sc Sc B B O O O O O O Sc Sc B B O O O O O O Sc Sc B B O O O O O O Sc Sc B B O O O O O O Sc Sc B B O O O O O O Sc Sc B B O O O O O O Sc Sc B B O O O O Ca Si Ca Ca Si Ca Ca Si Ca Ca Si Ca Ca Si Ca Ca Si Ca Ca Si Ca Ca Si Ca Ca Si Ca Ca Si Ca", "substrate_atoms": 70, "positions_from_the_learned_potential_A": [[1.57, 5.29, 7.45], [3.19, 1.55, 7.45], [4.68, 0.56, 8.29], [0.08, 4.3, 8.29], [2.42, 2.4, 8.15], [2.34, 6.15, 8.15], [1.03, 2.39, 8.09], [3.73, 6.14, 8.09], [3.04, 3.33, 9.0], [1.72, 7.08, 9.01], [4.08, 0.82, 10.22], [0.68, 4.57, 10.22], [2.41, 3.57, 10.98], [2.35, 7.32, 10.98], [4.75, 5.46, 11.02], [0.01, 1.71, 11.02], [3.38, 5.46, 11.0], [1.38, 1.71, 11.0], [0.68, 6.33, 11.81], [4.08, 2.58, 11.82], [1.69, 3.86, 12.98], [3.07, 0.11, 12.98], [0.0, 6.61, 13.8], [0.0, 2.86, 13.8], [2.38, 0.99, 13.8], [2.38, 4.74, 13.8], [1.0, 0.99, 13.8], [3.76, 4.74, 13.8], [3.07, 1.87, 14.61], [1.69, 5.61, 14.61], [4.07, 6.89, 15.78], [0.69, 3.14, 15.78], [2.38, 2.15, 16.6], [2.38, 5.89, 16.6], [0.0, 4.02, 16.6], [0.0, 0.27, 16.6], [3.38, 4.02, 16.6], [1.38, 0.27, 16.6], [0.69, 4.9, 17.41], [4.07, 1.15, 17.41], [1.69, 2.43, 18.59], [3.07, 6.17, 18.59], [0.0, 5.18, 19.4], [0.0, 1.43, 19.4], [2.38, 7.05, 19.4], [2.38, 3.3, 19.4], [1.0, 7.05, 19.4], [3.76, 3.3, 19.4], [3.07, 0.44, 20.21], [1.69, 4.18, 20.21], [4.07, 5.37, 21.39], [0.68, 1.8, 21.44], [2.33, 0.73, 22.11], [2.33, 4.42, 22.14], [4.76, 2.64, 22.3], [4.75, 6.29, 22.12], [3.37, 2.61, 22.31], [1.36, 6.27, 22.27], [0.68, 3.52, 23.1], [4.07, 7.26, 22.82], [1.87, 0.8, 24.16], [3.49, 5.2, 24.67], [0.16, 3.66, 25.3], [0.03, 7.24, 24.7], [2.69, 5.91, 25.55], [2.59, 1.8, 24.79], [1.31, 5.79, 25.64], [3.98, 1.72, 24.93], [3.38, 6.9, 26.27], [1.97, 2.77, 25.48], [0.08, 1.23, 48.55], [2.46, 7.15, 47.9], [2.46, 4.21, 47.87], [0.09, 6.3, 46.39], [0.08, 3.33, 46.21], [2.47, 1.36, 45.47], [2.47, 5.11, 44.21], [0.08, 7.11, 43.53], [0.08, 2.65, 43.25], [2.47, 0.32, 41.9], [2.46, 3.35, 41.61], [0.08, 5.36, 40.95], [0.08, 1.62, 39.67], [2.47, 7.09, 39.0], [2.47, 4.06, 38.71], [0.09, 6.39, 37.36], [0.09, 3.36, 37.08], [2.47, 1.34, 36.41], [2.47, 5.09, 35.12], [0.08, 7.11, 34.46], [0.08, 2.65, 34.17], [2.47, 0.32, 32.82], [2.46, 3.35, 32.54], [0.09, 5.37, 31.79], [0.1, 1.51, 30.55], [2.46, 7.05, 29.95], [2.47, 4.08, 29.67], [0.1, 6.2, 28.0], [0.09, 3.24, 28.14], [2.6, 1.5, 27.45]], "relaxed_positions_A": [[1.57, 5.29, 7.45], [3.19, 1.55, 7.45], [4.68, 0.56, 8.29], [0.08, 4.3, 8.29], [2.42, 2.4, 8.15], [2.34, 6.15, 8.15], [1.03, 2.39, 8.09], [3.73, 6.14, 8.09], [3.04, 3.33, 9.0], [1.72, 7.08, 9.01], [4.08, 0.82, 10.22], [0.68, 4.57, 10.22], [2.41, 3.57, 10.98], [2.35, 7.32, 10.98], [4.75, 5.46, 11.02], [0.01, 1.71, 11.02], [3.38, 5.46, 11.0], [1.38, 1.71, 11.0], [0.68, 6.33, 11.81], [4.08, 2.58, 11.82], [1.69, 3.86, 12.98], [3.07, 0.11, 12.98], [0.0, 6.61, 13.8], [0.0, 2.86, 13.8], [2.38, 0.99, 13.8], [2.38, 4.74, 13.8], [1.0, 0.99, 13.8], [3.76, 4.74, 13.8], [3.07, 1.87, 14.61], [1.69, 5.61, 14.61], [4.07, 6.89, 15.78], [0.69, 3.14, 15.78], [2.38, 2.15, 16.6], [2.38, 5.89, 16.6], [0.0, 4.02, 16.6], [0.0, 0.27, 16.6], [3.38, 4.02, 16.6], [1.38, 0.27, 16.6], [0.69, 4.9, 17.41], [4.07, 1.15, 17.41], [1.69, 2.43, 18.59], [3.07, 6.17, 18.59], [0.0, 5.18, 19.4], [0.0, 1.43, 19.4], [2.38, 7.05, 19.4], [2.38, 3.3, 19.4], [1.0, 7.05, 19.4], [3.76, 3.3, 19.4], [3.07, 0.44, 20.21], [1.69, 4.18, 20.21], [4.06, 5.39, 21.35], [0.66, 1.76, 21.4], [2.33, 0.75, 22.11], [2.37, 4.45, 22.31], [4.75, 2.63, 22.25], [4.75, 6.29, 22.11], [3.37, 2.6, 22.25], [1.35, 6.31, 22.2], [0.68, 3.49, 23.05], [4.04, 7.22, 22.85], [1.78, 0.83, 24.11], [3.16, 4.89, 24.34], [0.04, 3.71, 25.32], [-0.02, 7.37, 24.69], [2.51, 5.72, 25.24], [2.47, 1.8, 24.82], [1.12, 5.71, 25.34], [3.84, 1.77, 24.92], [3.27, 6.64, 25.96], [1.76, 2.67, 25.57], [-0.28, 1.36, 48.55], [2.1, 7.28, 47.9], [2.1, 4.33, 47.87], [-0.28, 6.42, 46.39], [-0.28, 3.45, 46.21], [2.11, 1.49, 45.47], [2.11, 5.24, 44.21], [-0.28, 7.23, 43.53], [-0.28, 2.77, 43.25], [2.1, 0.44, 41.9], [2.1, 3.47, 41.61], [-0.28, 5.49, 40.95], [-0.28, 1.74, 39.66], [2.11, 7.22, 38.99], [2.11, 4.18, 38.71], [-0.28, 6.52, 37.36], [-0.28, 3.48, 37.07], [2.11, 1.47, 36.41], [2.11, 5.21, 35.12], [-0.28, 7.23, 34.46], [-0.28, 2.77, 34.17], [2.1, 0.44, 32.82], [2.1, 3.47, 32.54], [-0.27, 5.49, 31.87], [-0.27, 1.66, 30.57], [2.06, 7.2, 29.9], [2.09, 4.25, 29.7], [-0.39, 6.32, 28.05], [-0.27, 3.39, 28.12], [2.18, 1.71, 27.59]], "largest_force_eV_per_A": 0.054}, "run_times": ["structure search with the learned potential PET-MAD and D3 (100 atoms): 264 s on 16 vCPUs (Intel Xeon).", "r²SCAN+rVV10 potentials and edges of a bulk crystal in our DFT code, 2 runs (10 to 12 atoms): 5 to 7 s each on 16 vCPUs (AMD EPYC).", "HSE06 band edges of a bulk crystal in our DFT code, 2 runs (10 to 12 atoms): 11 to 19 s each on 16 vCPUs (Intel Xeon).", "r²SCAN+rVV10 relaxation of a slab in our DFT code, 3 runs (30 to 100 atoms): 46 to 583 s each on 16 vCPUs (Intel Xeon).", "r²SCAN+rVV10 single point of a slab in our DFT code, 3 runs (30 to 100 atoms): 72 to 179 s each on 16 vCPUs (Intel Xeon)."]}